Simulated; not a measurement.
{"series": "Light impurities in Mo₃Al, at Mo vacancies", "what_changes": "the guest", "about": "These values are gathered from the members' own records, and the series may have further members that aren't given here. A pair of members is compared in the methods that have both. The methods disagree on it if two put it in opposite orders, each by more than any stated margin, and it's otherwise too close to tell if one is within that margin. Signs are counted likewise. A percentage is null where the mean size is within the margin. Agreement between methods doesn't show that they're right.", "quantities": [{"quantity": "the static solution energy from the guest's element, with the removed atom going to its own pure element, in eV", "methods_and_checks": ["Calculated in VASP, in an ideal crystal, at r²SCAN's structures, which began from learned potentials' searches. The other methods are single points. We found no sound measurement for this sort of guest and host, so these values are unchecked."], "members": [{"member": "H", "note": "The guest's element is taken as H₂ gas.", "r²SCAN": 2.98, "r²SCAN+rVV10": 3.05, "PBEsol": 2.81, "RPBE": 2.83}, {"member": "He", "note": "The guest's element is taken as He gas.", "r²SCAN": 4.86, "r²SCAN+rVV10": 4.94, "PBEsol": 4.73, "RPBE": 4.64}, {"member": "B", "note": "The guest's element is taken as α-rhombohedral B. That vacancy isn't a plain one: with the guest a host atom takes another element's site.", "r²SCAN": 2.6, "r²SCAN+rVV10": 2.59, "PBEsol": 2.49, "RPBE": 2.49}, {"member": "C", "note": "The guest's element is taken as diamond, which is not its standard state.", "r²SCAN": 4.17, "r²SCAN+rVV10": 4.21, "PBEsol": 4.07, "RPBE": 3.86}, {"member": "N", "note": "The guest's element is taken as N₂ gas.", "r²SCAN": 3.37, "r²SCAN+rVV10": 3.31, "PBEsol": 3.06, "RPBE": 3.41}, {"member": "O", "note": "The guest's element is taken as O₂ gas.", "r²SCAN": 1.12, "r²SCAN+rVV10": 1.09, "PBEsol": 1.1, "RPBE": 1.37}, {"member": "F", "note": "The guest's element is taken as F₂ gas.", "r²SCAN": 1.29, "r²SCAN+rVV10": 1.3, "PBEsol": 1.48, "RPBE": 1.57}, {"member": "P", "note": "The guest's element is taken as P₂ gas, which is not its standard state. That vacancy isn't a plain one: with the guest a host atom takes another element's site.", "r²SCAN": -0.1, "r²SCAN+rVV10": -0.31, "PBEsol": -0.49, "RPBE": 0.22}, {"member": "Cl", "note": "The guest's element is taken as Cl₂ gas.", "r²SCAN": 3.89, "r²SCAN+rVV10": 3.73, "PBEsol": 3.46, "RPBE": 4.01}, {"member": "Ar", "note": "The guest's element is taken as Ar gas.", "r²SCAN": 9.43, "r²SCAN+rVV10": 9.31, "PBEsol": 8.81, "RPBE": 9.32}, {"member": "Br", "note": "The guest's element is taken as Br₂ gas, which is not its standard state. Its own record lists a doubt.", "r²SCAN": 4.57, "r²SCAN+rVV10": 4.39, "PBEsol": 3.95, "RPBE": 4.57}], "agreement": {"margin": 0.03, "all methods": {"on_each_member's_sign": {"agree": 10, "disagree": 1}, "on_each_pair's_order": {"agree": 53, "disagree": 2}}, "r²SCAN+rVV10 against r²SCAN": {"on_each_member's_sign": {"agree": 11, "disagree": 0}, "on_each_pair's_order": {"agree": 55, "disagree": 0}, "mean_difference": -0.0518, "mean_absolute_difference_as_percent_of_the_mean_size": 2.5, "mean_absolute_difference_in_changes_between_members_as_percent_of_their_mean_size": 4.4}, "PBEsol against r²SCAN": {"on_each_member's_sign": {"agree": 11, "disagree": 0}, "on_each_pair's_order": {"agree": 54, "disagree": 1}, "mean_difference": -0.246, "mean_absolute_difference_as_percent_of_the_mean_size": 8.1, "mean_absolute_difference_in_changes_between_members_as_percent_of_their_mean_size": 10.7}, "RPBE against r²SCAN": {"on_each_member's_sign": {"agree": 10, "disagree": 1}, "on_each_pair's_order": {"agree": 54, "disagree": 1}, "mean_difference": 0.01, "mean_absolute_difference_as_percent_of_the_mean_size": 5.0, "mean_absolute_difference_in_changes_between_members_as_percent_of_their_mean_size": 9.1}}}, {"quantity": "the static binding energy of an interstitial guest to the vacancy, positive where they attract, in eV", "methods_and_checks": ["Calculated in VASP, in an ideal crystal, at r²SCAN's structures, which began from learned potentials' searches. The other methods are single points. We found no sound measurement for this sort of guest and host, so these values are unchecked."], "members": [{"member": "H", "r²SCAN": 0.86, "r²SCAN+rVV10": 0.87, "PBEsol": 0.84, "RPBE": 0.81}, {"member": "He", "r²SCAN": 3.59, "r²SCAN+rVV10": 3.62, "PBEsol": 3.45, "RPBE": 3.56}, {"member": "B", "note": "That vacancy isn't a plain one: with the guest a host atom takes another element's site.", "r²SCAN": 3.25, "r²SCAN+rVV10": 3.41, "PBEsol": 3.33, "RPBE": 2.87}, {"member": "C", "r²SCAN": 1.76, "r²SCAN+rVV10": 1.87, "PBEsol": 1.83, "RPBE": 1.57}, {"member": "N", "r²SCAN": 1.76, "r²SCAN+rVV10": 1.84, "PBEsol": 1.74, "RPBE": 1.6}, {"member": "O", "r²SCAN": 2.18, "r²SCAN+rVV10": 2.25, "PBEsol": 2.19, "RPBE": 2.06}, {"member": "F", "r²SCAN": 3.13, "r²SCAN+rVV10": 3.19, "PBEsol": 3.2, "RPBE": 3.09}, {"member": "P", "note": "That vacancy isn't a plain one: with the guest a host atom takes another element's site.", "r²SCAN": 6.82, "r²SCAN+rVV10": 7.03, "PBEsol": 6.9, "RPBE": 6.2}, {"member": "Cl", "r²SCAN": 5.89, "r²SCAN+rVV10": 6.03, "PBEsol": 5.88, "RPBE": 5.48}, {"member": "Ar", "r²SCAN": 6.62, "r²SCAN+rVV10": 6.75, "PBEsol": 6.54, "RPBE": 6.3}, {"member": "Br", "note": "Its own record lists a doubt.", "r²SCAN": 7.55, "r²SCAN+rVV10": 7.74, "PBEsol": 7.64, "RPBE": 7.07}], "agreement": {"margin": 0.03, "all methods": {"on_each_member's_sign": {"agree": 11, "disagree": 0}, "on_each_pair's_order": {"agree": 52, "disagree": 2, "too_close_to_tell": 1}}, "r²SCAN+rVV10 against r²SCAN": {"on_each_member's_sign": {"agree": 11, "disagree": 0}, "on_each_pair's_order": {"agree": 54, "disagree": 0, "too_close_to_tell": 1}, "mean_difference": 0.108, "mean_absolute_difference_as_percent_of_the_mean_size": 2.7, "mean_absolute_difference_in_changes_between_members_as_percent_of_their_mean_size": 2.8}, "PBEsol against r²SCAN": {"on_each_member's_sign": {"agree": 11, "disagree": 0}, "on_each_pair's_order": {"agree": 54, "disagree": 0, "too_close_to_tell": 1}, "mean_difference": 0.0118, "mean_absolute_difference_as_percent_of_the_mean_size": 1.5, "mean_absolute_difference_in_changes_between_members_as_percent_of_their_mean_size": 3.1}, "RPBE against r²SCAN": {"on_each_member's_sign": {"agree": 11, "disagree": 0}, "on_each_pair's_order": {"agree": 52, "disagree": 2, "too_close_to_tell": 1}, "mean_difference": -0.255, "mean_absolute_difference_as_percent_of_the_mean_size": 6.5, "mean_absolute_difference_in_changes_between_members_as_percent_of_their_mean_size": 8.5}}}]}